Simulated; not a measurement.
{"material": "I-4 InPS₄(100) on P6₃mc InN(11-20)", "family": "junctions of semiconductors and insulators", "design": {"substrate": "InN", "film": "InPS4", "fit": 1}, "method": "One abrupt interface between two stoichiometric slabs in vacuum, at 0 K, with the film strained to the substrate. Indices are on the axes of each space group's standard setting. Each crystal was relaxed beforehand in r²SCAN+rVV10 in VASP. The learned potential PET-MAD ranked its faces and endings, and with D3 chose the arrangement, and but for magnetic metals and some other magnets set the film's thinning and inner displacements and each slab's far face, which DFT holds as they are. r²SCAN+rVV10 in our DFT code (PAW, 480 eV, dipole correction) relaxed up to 6 Å on each side of the interface, and the same atoms of each slab alone, for up to three pairs of endings. The values are those of the pair with the highest work of separation less the cost of its two cuts, which is the potential's less what the bare slabs gain in DFT. Band edges are those of the unstrained bulk crystals in HSE06, plus any spin–orbit shift from r²SCAN in VASP, lined up by the atoms' potentials in each slab's middle, and followed to the interface along any field there.", "check_against_measurements": {"summary": "The valence offsets were compared with published measurements on 103 pairs, whatever face was measured, and the conduction offsets on 40, many of them derived from measured gaps. They were 0.91 and 0.93 eV off (root mean square). Half of the valence offsets were within 0.38 eV, but 19 missed by over 1 eV, and the worst by 3.9 eV. Sorted afterwards, those with a face that is said to be made neutral by a partly filled plane, or with a warning of a field, did no better than predicting no change, and those with a gap of over 6 eV were about 1.2 eV off. The work and the dipole are unchecked. About a fifth of the library was added after this comparison: most of its magnets, ordered alloys and semimetals, every crystal of over 24 atoms, and those with Pr, Nd or a noble gas.", "properties": {"valence offset": {"bar": "missed, with a mean error in a change of 0.92 eV, against a bar of 0.35 and 1.76 for predicting no change", "least_change_taken_as_resolved": "0.95 eV"}, "conduction offset": {"bar": "missed, with a mean error in a change of 0.70 eV, against a bar of 0.35 and 1.42 for predicting no change", "least_change_taken_as_resolved": "0.95 eV"}}}, "known_limit": "Our DFT code often warns that a k-mesh, which is shifted off Γ, lacks the crystal's symmetry. For 107 bulk crystals with that warning, the HSE06 gaps were within 0.1 eV of VASP's. Its effect on the slabs is untested.", "warnings": ["Nothing tests how far the two crystals would react in time, or whether this interface could be grown. Other faces, endings or oxygen contents can give very different values."], "caution": "Some of these results are doubtful; see the notes after them.", "substrate": {"formula": "InN", "space_group": "P6_3mc", "lattice_lengths_A": [3.54, 3.54, 5.723], "face": "(11-20)", "cells_in_the_ending": 1, "outer_planes_before_relaxing": "In₂N₂, In₂N₂ at 1.8 Å", "on_the_relaxed_bare_face": "each element's outermost atom lies at a depth of 0.0 Å for N and 0.2 Å for In", "hse06_gap_eV": 0.68, "r2scan_rvv10_gap_without_spin_orbit_coupling_eV": 0.04, "spin_orbit_coupling_included": true, "bare_ionisation_energy_eV": 5.96, "bare_electron_affinity_eV": 5.27}, "film": {"formula": "InPS4", "space_group": "I-4", "lattice_lengths_A": [5.637, 5.637, 9.058], "face": "(100)", "cells_in_the_ending": 1, "outer_planes_before_relaxing": "S₂, InP at 1.3 Å, S₂ at 2.6 Å, S₂ at 2.9 Å (the cut goes through a plane of S₃, and leaves it partly filled, with S₂)", "on_the_relaxed_bare_face": "each element's outermost atom lies at a depth of 0.0 Å for S, 1.2 Å for P and 1.9 Å for In", "note": "The lattice lengths are the unstrained crystal's, and the bare levels the strained film's.", "hse06_gap_eV": 3.47, "r2scan_rvv10_gap_without_spin_orbit_coupling_eV": 2.81, "spin_orbit_coupling_included": true, "bare_ionisation_energy_eV": 7.35, "bare_electron_affinity_eV": 3.89}, "fit": "2 cells of InPS₄(100) on 3 of InN(11-20), with [010] along [0001], in 105.3 Å² and 240 atoms; the film is strained by +1.6% and +1.5% in the plane and −1.1% along its normal", "values": {"valence_offset_eV": -0.18, "conduction_offset_eV": 2.6, "work_of_separation_J_per_m2": 0.6, "shortest_distance_across_A": 1.69, "interface_dipole_eV": 1.22, "alignment": "straddling (type I), with the lower conduction edge in InN and the higher valence edge in InN"}, "standard_errors": {}, "definitions": {"valence_offset_eV": "The film's valence edge less the substrate's.", "conduction_offset_eV": "The film's conduction edge less the substrate's.", "work_of_separation_J_per_m2": "The energy to part the interface into two relaxed slabs, with the film still strained.", "shortest_distance_across_A": "The shortest distance between an atom of the substrate and one of the film.", "interface_dipole_eV": "How far joining raises the film's levels against the substrate's, from where a common vacuum level puts them."}, "search": ["the learned potential PET-MAD, with D3's dispersion, relaxed 32 placings, and has a work of separation of 0.56 J/m² for this one", "InN ends, before relaxing and in one cell of its face, in In₂N₂, In₂N₂ at 1.8 Å", "InPS₄ ends, before relaxing and in one cell of its face, in S₂, InP at 1.3 Å, S₂ at 2.6 Å, S₂ at 2.9 Å (the cut goes through a plane of S₃, and leaves it partly filled, with S₂)"], "other_endings": [], "bonding": "shortest distance across 1.69 Å (S–N, the film's atom first); contacts within 1.17 times their covalent radii and 0.7 Å of both atoms' shortest: S–N 0.9 per nm² at 1.69 Å, In–N 0.9 per nm² at 2.20 Å, S–In 2.8 per nm² at 2.52–2.65 Å, In–In 0.9 per nm² at 2.82 Å", "structure": {"cell_A": [[5.723, 0.0, 0.0], [0.0, 18.397, 0.0], [0.0, 0.0, 56.0]], "symbols": "In In N N In In N N In In N N In In N N In In N N In In N N In In N N In In N N In In N N In In N N In In N N In In N N In In N N In In N N In In N N In In N N In In N N In In N N In In N N In In N N In In N N In In N N In In N N In In N N In In N N In In N N In In N N In In N N In In N N In In N N In In N N In In N N In In N N In In N N In In N N In In N N In In N N In In N N In In N N S S In P S S S S In P S S S S In P S S S S In P S S S S In P S S S S In P S S S S In P S S S S In P S S S S In P S S S S In P S S S S In P S S S S In P S S S S In P S S S S In P S S", "substrate_atoms": 156, "positions_from_the_learned_potential_A": [[5.6, 3.88, 7.34], [2.74, 2.25, 7.33], [3.57, 4.13, 7.09], [0.71, 2.0, 7.08], [0.01, 0.99, 8.84], [2.87, 5.14, 8.84], [3.57, 1.03, 8.88], [0.71, 5.1, 8.88], [0.0, 4.08, 10.68], [2.87, 2.05, 10.68], [3.56, 4.1, 10.64], [0.7, 2.03, 10.64], [0.01, 1.02, 12.42], [2.87, 5.11, 12.42], [3.57, 1.02, 12.42], [0.7, 5.11, 12.42], [0.01, 4.09, 14.19], [2.87, 2.04, 14.19], [3.57, 4.09, 14.19], [0.7, 2.04, 14.19], [0.01, 1.02, 15.96], [2.87, 5.11, 15.96], [3.57, 1.02, 15.96], [0.7, 5.11, 15.96], [0.01, 4.09, 17.73], [2.87, 2.04, 17.73], [3.57, 4.09, 17.73], [0.7, 2.04, 17.73], [0.01, 1.02, 19.5], [2.87, 5.11, 19.5], [3.57, 1.02, 19.5], [0.7, 5.11, 19.5], [0.01, 4.09, 21.27], [2.87, 2.04, 21.27], [3.57, 4.09, 21.27], [0.7, 2.04, 21.27], [0.01, 1.02, 23.04], [2.87, 5.11, 23.04], [3.57, 1.02, 23.04], [0.7, 5.11, 23.04], [5.7, 4.07, 24.76], [2.88, 2.03, 24.8], [3.56, 4.05, 24.71], [0.72, 2.05, 24.8], [5.71, 0.99, 26.48], [2.81, 5.09, 26.43], [3.58, 0.97, 26.53], [0.67, 5.11, 26.52], [5.6, 4.1, 28.19], [3.01, 2.02, 28.35], [3.54, 3.96, 27.95], [0.78, 2.06, 28.28], [5.6, 10.01, 7.34], [2.74, 8.38, 7.33], [3.57, 10.26, 7.09], [0.71, 8.13, 7.08], [0.01, 7.13, 8.84], [2.87, 11.27, 8.84], [3.57, 7.16, 8.88], [0.71, 11.23, 8.88], [0.0, 10.21, 10.68], [2.87, 8.19, 10.68], [3.56, 10.23, 10.64], [0.7, 8.16, 10.64], [0.01, 7.15, 12.42], [2.87, 11.24, 12.42], [3.57, 7.15, 12.42], [0.7, 11.24, 12.42], [0.01, 10.22, 14.19], [2.87, 8.18, 14.19], [3.57, 10.22, 14.19], [0.7, 8.18, 14.19], [0.01, 7.15, 15.96], [2.87, 11.24, 15.96], [3.57, 7.15, 15.96], [0.7, 11.24, 15.96], [0.01, 10.22, 17.73], [2.87, 8.18, 17.73], [3.57, 10.22, 17.73], [0.7, 8.18, 17.73], [0.01, 7.15, 19.5], [2.87, 11.24, 19.5], [3.57, 7.15, 19.5], [0.7, 11.24, 19.5], [0.01, 10.22, 21.27], [2.87, 8.18, 21.27], [3.57, 10.22, 21.27], [0.7, 8.18, 21.27], [0.01, 7.15, 23.04], [2.87, 11.24, 23.04], [3.57, 7.15, 23.04], [0.7, 11.24, 23.04], [0.01, 10.24, 24.8], [2.86, 8.23, 24.75], [3.55, 10.27, 24.9], [0.69, 8.2, 24.79], [5.71, 7.13, 26.53], [2.88, 11.28, 26.73], [3.56, 7.12, 26.48], [0.7, 11.21, 26.6], [5.7, 9.97, 28.21], [2.71, 8.13, 28.1], [3.59, 10.01, 28.55], [0.68, 8.02, 28.33], [5.6, 16.15, 7.34], [2.74, 14.51, 7.33], [3.57, 16.39, 7.09], [0.71, 14.26, 7.08], [0.01, 13.26, 8.84], [2.87, 17.4, 8.84], [3.57, 13.3, 8.88], [0.71, 17.36, 8.88], [0.0, 16.34, 10.68], [2.87, 14.32, 10.68], [3.56, 16.36, 10.64], [0.7, 14.3, 10.64], [0.01, 13.29, 12.42], [2.87, 17.37, 12.42], [3.57, 13.29, 12.42], [0.7, 17.37, 12.42], [0.01, 16.35, 14.19], [2.87, 14.31, 14.19], [3.57, 16.35, 14.19], [0.7, 14.31, 14.19], [0.01, 13.29, 15.96], [2.87, 17.37, 15.96], [3.57, 13.29, 15.96], [0.7, 17.37, 15.96], [0.01, 16.35, 17.73], [2.87, 14.31, 17.73], [3.57, 16.35, 17.73], [0.7, 14.31, 17.73], [0.01, 13.29, 19.5], [2.87, 17.37, 19.5], [3.57, 13.29, 19.5], [0.7, 17.37, 19.5], [0.01, 16.35, 21.27], [2.87, 14.31, 21.27], [3.57, 16.35, 21.27], [0.7, 14.31, 21.27], [0.01, 13.29, 23.04], [2.87, 17.37, 23.04], [3.57, 13.29, 23.04], [0.7, 17.37, 23.04], [0.03, 16.32, 24.8], [2.89, 14.27, 24.84], [3.57, 16.33, 24.85], [0.71, 14.27, 24.84], [0.07, 13.29, 26.69], [2.88, 17.36, 26.64], [3.6, 13.32, 26.69], [0.72, 17.39, 26.6], [5.64, 16.27, 28.24], [2.89, 14.52, 28.37], [3.58, 16.59, 28.61], [0.82, 14.43, 28.34], [4.91, 1.75, 48.92], [1.69, 3.98, 48.74], [3.47, 10.69, 46.94], [0.41, 2.94, 47.75], [4.65, 3.97, 46.62], [1.19, 1.73, 46.22], [1.94, 6.42, 46.15], [4.41, 8.59, 45.91], [0.17, 5.25, 44.82], [3.04, 7.53, 44.82], [1.7, 8.62, 43.73], [4.13, 6.41, 43.49], [4.79, 1.81, 43.36], [1.51, 4.02, 43.11], [3.03, 9.85, 42.03], [0.17, 2.92, 42.03], [4.55, 4.02, 40.95], [1.27, 1.81, 40.7], [1.93, 6.41, 40.58], [4.37, 8.62, 40.32], [0.17, 5.25, 39.25], [3.03, 7.51, 39.24], [1.69, 8.62, 38.16], [4.13, 6.41, 37.91], [4.79, 1.81, 37.79], [1.51, 4.02, 37.54], [3.03, 9.85, 36.46], [0.17, 2.92, 36.46], [4.55, 4.02, 35.38], [1.26, 1.79, 35.15], [1.92, 6.56, 34.74], [4.36, 8.7, 34.68], [0.24, 5.11, 33.56], [3.12, 7.62, 33.45], [1.93, 8.66, 32.13], [4.3, 6.49, 32.23], [4.59, 1.27, 32.33], [1.58, 3.39, 32.22], [3.22, 10.36, 30.68], [5.66, 2.57, 31.31], [4.64, 4.1, 30.51], [0.3, 1.23, 29.66], [4.91, 10.95, 48.92], [1.69, 13.18, 48.74], [3.47, 1.5, 46.94], [0.41, 12.14, 47.75], [4.65, 13.17, 46.62], [1.19, 10.93, 46.22], [1.94, 15.62, 46.15], [4.41, 17.79, 45.91], [0.17, 14.45, 44.82], [3.04, 16.73, 44.82], [1.7, 17.82, 43.73], [4.13, 15.61, 43.49], [4.79, 11.01, 43.36], [1.51, 13.22, 43.11], [3.03, 0.65, 42.03], [0.17, 12.11, 42.03], [4.55, 13.21, 40.95], [1.27, 11.01, 40.7], [1.93, 15.61, 40.58], [4.37, 17.82, 40.32], [0.17, 14.45, 39.25], [3.03, 16.71, 39.24], [1.69, 17.81, 38.16], [4.13, 15.61, 37.91], [4.79, 11.01, 37.79], [1.51, 13.22, 37.54], [3.03, 0.65, 36.46], [0.17, 12.11, 36.46], [4.55, 13.21, 35.38], [1.3, 11.05, 35.12], [1.85, 15.82, 35.07], [4.32, 17.76, 34.77], [0.06, 14.69, 33.86], [2.94, 16.77, 33.62], [1.71, 17.74, 32.32], [4.05, 15.6, 32.38], [5.01, 10.91, 32.35], [1.29, 13.65, 31.98], [3.15, 18.33, 30.22], [5.68, 12.39, 31.14], [3.98, 13.04, 30.25], [1.21, 11.58, 29.71]], "relaxed_positions_A": [[5.6, 3.88, 7.34], [2.74, 2.25, 7.33], [3.57, 4.13, 7.09], [0.71, 2.0, 7.08], [0.01, 0.99, 8.84], [2.87, 5.14, 8.84], [3.57, 1.03, 8.88], [0.71, 5.1, 8.88], [0.0, 4.08, 10.68], [2.87, 2.05, 10.68], [3.56, 4.1, 10.64], [0.7, 2.03, 10.64], [0.01, 1.02, 12.42], [2.87, 5.11, 12.42], [3.57, 1.02, 12.42], [0.7, 5.11, 12.42], [0.01, 4.09, 14.19], [2.87, 2.04, 14.19], [3.57, 4.09, 14.19], [0.7, 2.04, 14.19], [0.01, 1.02, 15.96], [2.87, 5.11, 15.96], [3.57, 1.02, 15.96], [0.7, 5.11, 15.96], [0.01, 4.09, 17.73], [2.87, 2.04, 17.73], [3.57, 4.09, 17.73], [0.7, 2.04, 17.73], [0.01, 1.02, 19.5], [2.87, 5.11, 19.5], [3.57, 1.02, 19.5], [0.7, 5.11, 19.5], [0.01, 4.09, 21.27], [2.87, 2.04, 21.27], [3.57, 4.09, 21.27], [0.7, 2.04, 21.27], [0.01, 1.02, 23.04], [2.87, 5.11, 23.04], [3.57, 1.02, 23.04], [0.7, 5.11, 23.04], [5.7, 4.07, 24.76], [2.88, 2.04, 24.8], [3.57, 4.05, 24.7], [0.72, 2.05, 24.79], [5.72, 1.0, 26.5], [2.82, 5.09, 26.44], [3.59, 0.98, 26.52], [0.68, 5.1, 26.52], [5.61, 4.09, 28.2], [3.0, 2.03, 28.34], [3.55, 3.96, 27.96], [0.78, 2.05, 28.3], [5.6, 10.01, 7.34], [2.74, 8.38, 7.33], [3.57, 10.26, 7.09], [0.71, 8.13, 7.08], [0.01, 7.13, 8.84], [2.87, 11.27, 8.84], [3.57, 7.16, 8.88], [0.71, 11.23, 8.88], [0.0, 10.21, 10.68], [2.87, 8.19, 10.68], [3.56, 10.23, 10.64], [0.7, 8.16, 10.64], [0.01, 7.15, 12.42], [2.87, 11.24, 12.42], [3.57, 7.15, 12.42], [0.7, 11.24, 12.42], [0.01, 10.22, 14.19], [2.87, 8.18, 14.19], [3.57, 10.22, 14.19], [0.7, 8.18, 14.19], [0.01, 7.15, 15.96], [2.87, 11.24, 15.96], [3.57, 7.15, 15.96], [0.7, 11.24, 15.96], [0.01, 10.22, 17.73], [2.87, 8.18, 17.73], [3.57, 10.22, 17.73], [0.7, 8.18, 17.73], [0.01, 7.15, 19.5], [2.87, 11.24, 19.5], [3.57, 7.15, 19.5], [0.7, 11.24, 19.5], [0.01, 10.22, 21.27], [2.87, 8.18, 21.27], [3.57, 10.22, 21.27], [0.7, 8.18, 21.27], [0.01, 7.15, 23.04], [2.87, 11.24, 23.04], [3.57, 7.15, 23.04], [0.7, 11.24, 23.04], [0.01, 10.24, 24.8], [2.85, 8.22, 24.76], [3.55, 10.27, 24.9], [0.69, 8.2, 24.79], [5.7, 7.12, 26.53], [2.87, 11.27, 26.74], [3.55, 7.12, 26.49], [0.7, 11.21, 26.59], [5.69, 9.98, 28.22], [2.71, 8.11, 28.14], [3.58, 10.01, 28.54], [0.66, 8.02, 28.33], [5.6, 16.15, 7.34], [2.74, 14.51, 7.33], [3.57, 16.39, 7.09], [0.71, 14.26, 7.08], [0.01, 13.26, 8.84], [2.87, 17.4, 8.84], [3.57, 13.3, 8.88], [0.71, 17.36, 8.88], [0.0, 16.34, 10.68], [2.87, 14.32, 10.68], [3.56, 16.36, 10.64], [0.7, 14.3, 10.64], [0.01, 13.29, 12.42], [2.87, 17.37, 12.42], [3.57, 13.29, 12.42], [0.7, 17.37, 12.42], [0.01, 16.35, 14.19], [2.87, 14.31, 14.19], [3.57, 16.35, 14.19], [0.7, 14.31, 14.19], [0.01, 13.29, 15.96], [2.87, 17.37, 15.96], [3.57, 13.29, 15.96], [0.7, 17.37, 15.96], [0.01, 16.35, 17.73], [2.87, 14.31, 17.73], [3.57, 16.35, 17.73], [0.7, 14.31, 17.73], [0.01, 13.29, 19.5], [2.87, 17.37, 19.5], [3.57, 13.29, 19.5], [0.7, 17.37, 19.5], [0.01, 16.35, 21.27], [2.87, 14.31, 21.27], [3.57, 16.35, 21.27], [0.7, 14.31, 21.27], [0.01, 13.29, 23.04], [2.87, 17.37, 23.04], [3.57, 13.29, 23.04], [0.7, 17.37, 23.04], [0.02, 16.32, 24.81], [2.88, 14.27, 24.85], [3.57, 16.33, 24.85], [0.71, 14.27, 24.83], [0.06, 13.29, 26.69], [2.89, 17.37, 26.65], [3.6, 13.31, 26.69], [0.72, 17.39, 26.6], [5.64, 16.28, 28.25], [2.88, 14.52, 28.37], [3.58, 16.57, 28.59], [0.81, 14.43, 28.34], [4.9, 1.75, 48.92], [1.67, 3.98, 48.75], [3.46, 10.7, 46.95], [0.4, 2.94, 47.75], [4.64, 3.97, 46.62], [1.18, 1.73, 46.22], [1.93, 6.42, 46.16], [4.4, 8.59, 45.91], [0.16, 5.26, 44.82], [3.03, 7.53, 44.83], [1.69, 8.63, 43.73], [4.12, 6.42, 43.49], [4.78, 1.82, 43.36], [1.5, 4.02, 43.11], [3.02, 9.85, 42.03], [0.16, 2.92, 42.03], [4.54, 4.02, 40.95], [1.26, 1.82, 40.7], [1.92, 6.42, 40.58], [4.36, 8.62, 40.33], [0.16, 5.25, 39.25], [3.02, 7.52, 39.24], [1.67, 8.62, 38.16], [4.12, 6.42, 37.91], [4.78, 1.82, 37.79], [1.5, 4.02, 37.54], [3.02, 9.85, 36.46], [0.16, 2.92, 36.46], [4.54, 4.02, 35.38], [1.25, 1.79, 35.14], [1.92, 6.56, 34.74], [4.36, 8.71, 34.69], [0.25, 5.08, 33.54], [3.12, 7.63, 33.45], [1.94, 8.67, 32.11], [4.33, 6.52, 32.24], [4.58, 1.26, 32.36], [1.61, 3.36, 32.24], [3.24, 10.37, 30.68], [5.67, 2.55, 31.32], [4.67, 4.1, 30.56], [0.31, 1.2, 29.68], [4.9, 10.95, 48.92], [1.67, 13.18, 48.75], [3.46, 1.5, 46.95], [0.4, 12.14, 47.75], [4.64, 13.17, 46.62], [1.18, 10.93, 46.22], [1.93, 15.62, 46.16], [4.4, 17.79, 45.91], [0.16, 14.45, 44.82], [3.03, 16.73, 44.83], [1.69, 17.82, 43.73], [4.12, 15.61, 43.49], [4.78, 11.02, 43.36], [1.5, 13.22, 43.11], [3.02, 0.65, 42.03], [0.16, 12.12, 42.03], [4.54, 13.22, 40.95], [1.26, 11.01, 40.7], [1.92, 15.62, 40.58], [4.36, 17.82, 40.33], [0.16, 14.45, 39.25], [3.02, 16.72, 39.24], [1.67, 17.82, 38.16], [4.12, 15.61, 37.91], [4.78, 11.02, 37.79], [1.5, 13.22, 37.54], [3.02, 0.65, 36.46], [0.16, 12.12, 36.46], [4.54, 13.22, 35.38], [1.29, 11.06, 35.12], [1.88, 15.76, 35.11], [4.33, 17.74, 34.81], [0.07, 14.7, 33.87], [2.93, 16.77, 33.66], [1.68, 17.74, 32.4], [4.06, 15.63, 32.38], [5.01, 10.91, 32.38], [1.32, 13.62, 32.03], [3.15, 18.39, 30.29], [5.69, 12.39, 31.16], [3.99, 13.06, 30.28], [1.21, 11.58, 29.72]], "largest_force_eV_per_A": 0.015}, "notes_on_the_results": {"warnings": ["r²SCAN all but closes InN's gap, so its edges are less sure.", "InPS₄'s bare levels, and so the dipole, are those of its partly filled plane, and may be far from a real surface's. So may the line-up, where the crystals hardly bond."]}, "run_times": ["structure search with the learned potential PET-MAD and D3 (240 atoms): 613 s on 16 vCPUs (AMD EPYC).", "r²SCAN+rVV10 potentials and edges of a bulk crystal in our DFT code, 2 runs (4 to 6 atoms): 4 to 9 s each on 16 vCPUs (AMD EPYC).", "HSE06 band edges of a bulk crystal in our DFT code, 2 runs (4 to 6 atoms): 6 to 31 s each on 16 vCPUs (AMD EPYC, Intel Xeon).", "r²SCAN+rVV10 relaxation of a slab in our DFT code (240 atoms): 545 s on 60 vCPUs (AMD EPYC).", "r²SCAN+rVV10 single point of a slab in our DFT code (240 atoms): 314 s on 60 vCPUs (Intel Xeon).", "r²SCAN+rVV10 relaxation of a slab in our DFT code, 2 runs (84 to 156 atoms): 177 to 344 s each on 16 vCPUs (Intel Xeon).", "r²SCAN+rVV10 single point of a slab in our DFT code, 2 runs (84 to 156 atoms): 137 to 257 s each on 16 vCPUs (Intel Xeon)."]}